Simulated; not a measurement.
{"material": "Fm-3m Rh(111) on P6₃/mmc SrIn₂P₂(0001)", "family": "metals on semiconductors and insulators", "design": {"substrate": "SrIn2P2", "film": "Rh", "fit": 1}, "method": "One abrupt interface between two stoichiometric slabs in vacuum, at 0 K, with the film strained to the substrate. Indices are on the axes of each space group's standard setting. Each crystal was relaxed beforehand in r²SCAN+rVV10 in VASP. The learned potential PET-MAD ranked its faces and endings, and with D3 chose the arrangement, and but for magnetic metals and some other magnets set the film's thinning and inner displacements and each slab's far face, which DFT holds as they are. r²SCAN+rVV10 in our DFT code (PAW, 480 eV, dipole correction) relaxed up to 6 Å on each side of the interface, and the same atoms of each slab alone, for up to three pairs of endings. The values are those of the pair with the highest work of separation less the cost of its two cuts, which is the potential's less what the bare slabs gain in DFT. Band edges are those of the unstrained bulk crystals in HSE06, plus any spin–orbit shift from r²SCAN in VASP, lined up by the atoms' potentials in each slab's middle, and followed to the interface along any field there.", "check_against_measurements": {"summary": "The barriers were compared with published measurements on 249 pairs, whatever face was measured and with a pair's two barriers related by its measured gap, and were 0.45 eV off for electrons and 0.53 for holes (root mean square), with the largest misses on wide gaps. Their differences between two substrates under one metal beat predicting none, though for electrons only narrowly without the gaps of over 5 eV, but those between two metals on one substrate didn't: they were 0.44 eV off against 0.38, though 70% of those measured at 0.2 eV or more had the right sign. The works were compared with those of 62 pairs, mostly from liquid drops on ceramics or glass and then raised by 28% (the median by which the solid metals' calculated surface energies exceed their liquids' measured surface tensions), and were 0.76 J/m² too high on average, most of all on nitrides, SiC and diamond, and their differences were worse than predicting none (1.04 against 0.54 J/m²). The dipole is unchecked. Where two metals' barriers were calculated to differ by 0.65 eV or more, the measured difference was typically a third of that, so a ranking of metals is the calculation's, and may not hold in real contacts. The 25 electron barriers that were calculated at 0.6 eV or less, with 1.5 eV or more for holes, were 0.5 eV too low on average. About a fifth of the library was added after this comparison: most of its magnets, ordered alloys and semimetals, every crystal of over 24 atoms, and those with Pr, Nd or a noble gas. Eleven electron barriers with those metals, seven of them Cr's, were then 0.77 eV off, or 0.43 without Cr on BN, which was 2.2 eV too low. Three more were stopped unfinished.", "properties": {"electron barrier": {"bar": "missed, with an error in a change of substrate of 0.63 eV, against a bar of 0.40 and 1.31 for predicting no change", "least_change_taken_as_resolved": "0.65 eV"}, "hole barrier": {"bar": "missed, with an error in a change of substrate of 0.80 eV, against a bar of 0.40 and 1.71 for predicting no change", "least_change_taken_as_resolved": "0.8 eV"}}, "failed": {"a barrier's change between two metals on one substrate": "an error of 0.44 eV, against a bar of 0.40 and 0.38 for predicting no change", "work of separation": "an error in a change of 1.04 J/m², against a bar of 0.45 and 0.54 for predicting no change"}}, "known_limit": "Against measurements of liquid metals on crystals with a gap, this method's works of separation did worse than predicting no change. They are those of ideal, clean faces, and can be many times the measured ones, above all on diamond, SiC and nitrides.", "warnings": ["Nothing tests how far the two crystals would react in time, or whether this interface could be grown. Other faces, endings or oxygen contents can give very different values."], "caution": "Some of these results are doubtful; see the notes after them.", "substrate": {"formula": "SrIn2P2", "space_group": "P6_3/mmc", "lattice_lengths_A": [4.108, 4.108, 17.88], "face": "(0001)", "cells_in_the_ending": 1, "outer_planes_before_relaxing": "In, P at 1.1 Å", "on_the_relaxed_bare_face": "each element's outermost atom lies at a depth of 0.0 Å for In, 1.4 Å for P and 3.4 Å for Sr", "hse06_gap_eV": 1.0, "r2scan_rvv10_gap_without_spin_orbit_coupling_eV": 0.78, "spin_orbit_coupling_included": true, "bare_ionisation_energy_eV": 4.67, "bare_electron_affinity_eV": 3.67}, "film": {"formula": "Rh", "space_group": "Fm-3m", "lattice_lengths_A": [3.795, 3.795, 3.795], "face": "(111)", "cells_in_the_ending": 1, "outer_planes_before_relaxing": "Rh, Rh at 2.2 Å", "note": "The lattice lengths are the unstrained crystal's, and the bare levels the strained film's.", "bare_work_function_eV": 5.21}, "fit": "7 cells of Rh(111) on 3 of SrIn₂P₂(0001), with [12-3] along [1-100], in 43.8 Å² and 87 atoms; the film is strained by +0.2% and +0.2% in the plane and +0.1% along its normal", "values": {"electron_barrier_eV": 1.09, "hole_barrier_eV": -0.09, "work_of_separation_J_per_m2": 2.88, "shortest_distance_across_A": 2.55, "interface_dipole_eV": 0.45}, "standard_errors": {"electron_barrier_eV": 0.2, "hole_barrier_eV": 0.2, "interface_dipole_eV": 0.2}, "definitions": {"electron_barrier_eV": "The substrate's conduction edge less the Fermi level.", "hole_barrier_eV": "The Fermi level less the substrate's valence edge.", "work_of_separation_J_per_m2": "The energy to part the interface into two relaxed slabs, with the film still strained.", "shortest_distance_across_A": "The shortest distance between an atom of the substrate and one of the film.", "interface_dipole_eV": "How far joining raises the film's levels against the substrate's, from where a common vacuum level puts them.", "standard_errors": "Rough allowances for tied endings, a field in a slab, charge in r²SCAN's bands or a semimetal's gap on the k-mesh. They aren't statistical, and leave out the method's own error."}, "search": ["the learned potential PET-MAD, with D3's dispersion, relaxed 32 placings, and has a work of separation of 2.80 J/m² for this one", "SrIn₂P₂ ends, before relaxing and in one cell of its face, in In, P at 1.1 Å"], "other_endings": [], "bonding": "shortest distance across 2.55 Å (Rh–In, the film's atom first); contacts within 1.17 times their covalent radii and 0.7 Å of both atoms' shortest: Rh–In 16.0 per nm² at 2.55–2.83 Å", "structure": {"cell_A": [[0.0, 7.115, 0.0], [-6.161, -3.557, 0.0], [0.0, 0.0, 50.4]], "symbols": "In P Sr P In In P Sr P In In P Sr P In In P Sr P In In P Sr P In In P Sr P In In P Sr P In In P Sr P In In P Sr P In Rh Rh Rh Rh Rh Rh Rh Rh Rh Rh Rh Rh Rh Rh Rh Rh Rh Rh Rh Rh Rh Rh Rh Rh Rh Rh Rh Rh Rh Rh Rh Rh Rh Rh Rh Rh Rh Rh Rh Rh Rh Rh", "substrate_atoms": 45, "positions_from_the_learned_potential_A": [[-2.05, 1.19, 6.54], [-4.11, 2.37, 7.75], [-4.11, 0.0, 9.68], [-2.05, 1.19, 11.66], [-4.11, 2.37, 12.79], [-4.11, 2.37, 15.57], [-2.05, 1.19, 16.71], [-4.11, 0.0, 18.65], [-4.11, 2.37, 20.6], [-2.05, 1.19, 21.73], [-2.05, 1.19, 24.51], [-4.11, 2.37, 25.65], [-4.11, 0.0, 27.62], [-2.04, 1.18, 29.53], [-4.12, 2.37, 30.62], [-4.11, -2.37, 6.54], [0.0, 2.37, 7.75], [-6.16, -3.56, 9.68], [-4.11, -2.37, 11.66], [0.0, 2.37, 12.79], [0.0, 2.37, 15.57], [-4.11, -2.37, 16.71], [0.0, 0.0, 18.65], [0.0, 2.37, 20.6], [-4.11, -2.37, 21.73], [-4.11, -2.37, 24.51], [0.0, 2.37, 25.65], [-0.0, 0.0, 27.62], [-4.11, -2.35, 29.54], [-6.16, -1.18, 30.71], [-0.0, 4.74, 6.54], [-2.05, -1.18, 7.75], [-2.05, 3.56, 9.68], [0.0, 4.74, 11.66], [-2.05, 5.93, 12.79], [-2.05, 5.93, 15.57], [0.0, 4.74, 16.71], [-2.05, 3.56, 18.65], [-2.05, 5.93, 20.6], [0.0, 4.74, 21.73], [0.0, 4.74, 24.51], [-2.05, 5.93, 25.65], [-2.06, 3.56, 27.62], [-0.01, 4.73, 29.53], [-2.04, 5.93, 30.74], [-6.09, -1.16, 43.86], [-4.63, -0.65, 41.73], [-5.8, 0.37, 39.56], [-6.09, -1.16, 37.36], [-4.63, -0.65, 35.17], [-5.79, 0.39, 33.02], [-1.69, 0.36, 43.86], [-0.23, 0.87, 41.73], [-1.4, 1.89, 39.56], [-1.68, 0.36, 37.37], [-0.21, 0.88, 35.17], [-1.42, 1.88, 33.04], [-5.21, 3.41, 43.86], [-3.75, 3.92, 41.73], [-4.92, -2.18, 39.56], [-5.22, 3.42, 37.37], [-3.74, 3.93, 35.24], [-4.89, -2.2, 33.02], [-3.45, -1.67, 43.86], [-1.99, 5.95, 41.73], [-3.16, -0.14, 39.56], [-3.45, -1.65, 37.37], [-1.98, 5.95, 35.17], [-3.17, -0.12, 33.05], [-0.81, 4.94, 43.86], [-5.51, 1.89, 41.73], [-0.52, 6.46, 39.56], [-0.82, 4.93, 37.36], [-5.52, 1.89, 35.24], [-0.49, 6.46, 33.03], [-4.33, 0.87, 43.86], [-2.87, 1.38, 41.73], [-4.04, 2.4, 39.56], [-4.34, 0.87, 37.37], [-2.86, 1.37, 35.25], [-4.03, 2.4, 33.16], [-2.57, 2.9, 43.86], [-1.11, 3.41, 41.73], [-2.28, 4.43, 39.56], [-2.57, 2.91, 37.37], [-1.1, 3.4, 35.18], [-2.29, 4.41, 33.05]], "relaxed_positions_A": [[-2.05, 1.19, 6.54], [-4.11, 2.37, 7.75], [-4.11, 0.0, 9.68], [-2.05, 1.19, 11.66], [-4.11, 2.37, 12.79], [-4.11, 2.37, 15.57], [-2.05, 1.19, 16.71], [-4.11, 0.0, 18.65], [-4.11, 2.37, 20.6], [-2.05, 1.19, 21.73], [-2.05, 1.19, 24.51], [-4.11, 2.37, 25.65], [-4.11, -0.0, 27.59], [-2.03, 1.18, 29.51], [-4.11, 2.37, 30.58], [-4.11, -2.37, 6.54], [0.0, 2.37, 7.75], [-6.16, -3.56, 9.68], [-4.11, -2.37, 11.66], [0.0, 2.37, 12.79], [0.0, 2.37, 15.57], [-4.11, -2.37, 16.71], [0.0, 0.0, 18.65], [0.0, 2.37, 20.6], [-4.11, -2.37, 21.73], [-4.11, -2.37, 24.51], [0.0, 2.37, 25.65], [0.0, 0.0, 27.6], [-4.11, -2.35, 29.52], [-6.16, -1.18, 30.74], [-0.0, 4.74, 6.54], [-2.05, -1.18, 7.75], [-2.05, 3.56, 9.68], [0.0, 4.74, 11.66], [-2.05, 5.93, 12.79], [-2.05, 5.93, 15.57], [0.0, 4.74, 16.71], [-2.05, 3.56, 18.65], [-2.05, 5.93, 20.6], [0.0, 4.74, 21.73], [0.0, 4.74, 24.51], [-2.05, 5.93, 25.65], [-2.06, 3.56, 27.6], [-0.01, 4.73, 29.51], [-2.04, 5.93, 30.73], [-6.1, -1.16, 43.89], [-4.64, -0.66, 41.76], [-5.81, 0.36, 39.59], [-6.1, -1.16, 37.39], [-4.64, -0.65, 35.21], [-5.8, 0.38, 33.05], [-1.7, 0.36, 43.89], [-0.24, 0.87, 41.76], [-1.41, 1.89, 39.59], [-1.69, 0.36, 37.39], [-0.22, 0.87, 35.21], [-1.42, 1.87, 33.06], [-5.22, 3.41, 43.89], [-3.76, 3.92, 41.76], [-4.93, -2.18, 39.59], [-5.22, 3.41, 37.4], [-3.75, 3.93, 35.24], [-4.9, -2.19, 33.05], [-3.46, -1.67, 43.89], [-2.0, 5.95, 41.76], [-3.17, -0.15, 39.59], [-3.46, -1.66, 37.39], [-1.99, 5.95, 35.2], [-3.17, -0.14, 33.06], [-0.82, 4.93, 43.89], [-5.52, 1.88, 41.76], [-0.53, 6.46, 39.59], [-0.83, 4.93, 37.39], [-5.52, 1.88, 35.24], [-0.51, 6.46, 33.05], [-4.34, 0.87, 43.89], [-2.88, 1.38, 41.76], [-4.05, 2.4, 39.59], [-4.34, 0.87, 37.4], [-2.86, 1.37, 35.24], [-4.04, 2.39, 33.14], [-2.58, 2.9, 43.89], [-1.12, 3.41, 41.76], [-2.29, 4.43, 39.59], [-2.58, 2.9, 37.4], [-1.11, 3.41, 35.21], [-2.29, 4.41, 33.05]], "largest_force_eV_per_A": 0.011}, "notes_on_the_results": {"warnings": ["Alone, the slab of SrIn₂P₂ has states deep in its gap, as a face that isn't fully reconstructed does. Its bare levels, the dipole and the work may therefore be far from a real surface's, and so may the line-up where the crystals hardly bond.", "The Fermi level has reached r²SCAN's own valence band, whose carriers hold it back, so the barriers are less sure. The edges are read just behind the relaxed atoms.", "A negative barrier's size isn't reliable, since the edges were corrected after the charge had settled, and the k-mesh misses the band's extremum. It means that there is little or no barrier, and that the other is about the gap."]}, "run_times": ["structure search with the learned potential PET-MAD and D3 (87 atoms): 96 s on 16 vCPUs (AMD EPYC).", "r²SCAN+rVV10 potentials and edges of a bulk crystal in our DFT code (10 atoms): 7 s on 16 vCPUs (Intel Xeon).", "HSE06 band edges of a bulk crystal in our DFT code (10 atoms): 7 s on 16 vCPUs (AMD EPYC).", "r²SCAN+rVV10 relaxation of a slab in our DFT code, 3 runs (42 to 87 atoms): 56 to 333 s each on 16 vCPUs (AMD EPYC).", "r²SCAN+rVV10 single point of a slab in our DFT code, 3 runs (42 to 87 atoms): 46 to 282 s each on 16 vCPUs (AMD EPYC)."]}